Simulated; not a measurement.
{"formula": "Hf3NiPd2Ga3", "space_group": "P-6", "property": "Bader charges", "method": {"name": "r²SCAN, with Bader's analysis of the density", "program": "our DFT code", "known_error": "In our tests on over 100 crystals, our DFT code's and VASP's mean charges of an element differed by 0.01 e in the median, and by about 0.3 e at most, in perchlorates, where our DFT code's match a calculation with all the electrons."}, "notes": ["Sites are numbered by element in the order of the structure's list, and are given only where an element's atoms differ by 0.05 e or more.", "A Bader charge is not an oxidation state: in a salt it's usually smaller, and in an alloy it also counts how the atoms share the space.", "Our own script averages the atoms' charges, and gives any maximum of the density on a bond between two like atoms of a non-metal or metalloid to those atoms.", "Electrons between the atoms, as in an electride, count as an atom's unless the density has a maximum there.", "The values leave out spin–orbit coupling."], "values": {"mean_charges_e": {"Hf": 1.65, "Ni": -1.38, "Pd": -1.39, "Ga": -0.26}, "charges_of_unlike_sites_e": {"Pd1": -1.18, "Pd2": -1.23, "Pd3": -1.58}, "mean_basin_volumes_Å3": {"Hf": 14.0, "Ni": 16.9, "Pd": 20.3, "Ga": 16.1}}, "structure": {"cell": {"a": 7.061, "c": 6.842}, "sites": [["Hf", "3j", 0.303, 0.0553, 0], ["Hf", "3k", 0.3357, 0.0681, 0.5], ["Ni", "2g", 0, 0, 0.2817], ["Pd", "1c", "1/3", "2/3", 0], ["Pd", "1d", "1/3", "2/3", 0.5], ["Pd", "2i", "2/3", "1/3", 0.2269], ["Ga", "6l", 0.063, 0.6704, 0.2506]], "relaxed_in": "r²SCAN", "starting_structure": "a guess, made by putting other elements into another crystal's structure, and relaxing or resizing it with learned potentials"}, "ground_state": {"method": "r²SCAN", "program": "our DFT code", "energy_above_hull_meV_per_atom": 3, "magnetic_order": "none"}, "run_times": {"this_property": ["Our DFT code, r²SCAN single point with Bader charges (18 atoms, 392 k-points): 54 s on 16 vCPUs (Intel Xeon)."]}}